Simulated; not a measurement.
{"formula": "Ca4CmO(BO3)3", "space_group": "Cm", "property": "effective masses", "method": {"name": "r²SCAN without spin–orbit coupling or phonons, as the bare bands' conductivity masses, averaged over each edge's carriers at 300 K", "program": "The DFT code and BoltzTraP2 26.3.1"}, "notes": ["A carrier's mass is the harmonic mean over directions.", "The distance to the next band is the least at one k-point, among the states within 0.1 eV of the edge.", "The moments are held in their order, which a real crystal may have lost at 300 K. Another order, even of nearly the same energy, can halve or double a heavy mass.", "Values are capped at 50 mₑ. A heavier mass is only rough, and the interpolation's noise can make it far too light.", "In reality an actinide's 5f bands are much changed by spin–orbit coupling and by correlation, which are left out, so the figures for any edge that is made of them are only a rough guide.", "The remaining notes are on the crystal's structure and ground state.", "Nearly all the compounds of Cm from which the hull is built are copies of like elements' compounds, so a missing competing phase is likelier than usual.", "The gap in r²SCAN is typically 20 to 30% too narrow, by our tests.", "With spin–orbit coupling a gap in r²SCAN is usually too narrow, so it needn't be nearer the real one than the gap without.", "r²SCAN can choose the wrong magnetic order, or give one to a crystal that really has none."], "caution": "Some of these results are doubtful; see the notes after them.", "structure": {"cell": {"a": 8.117, "b": 16.003, "c": 3.58, "beta": 101.26}, "sites": [["Ca", "4b", 0, 0.1135, 0], ["Ca", "4b", 0.1247, 0.3185, 0.333], ["Cm", "2a", 0.3565, 0, 0.6692], ["B", "2a", 0.7378, 0, 0.3753], ["B", "4b", 0.3096, 0.1952, 0.7557], ["O", "2a", 0.1797, 0, 0.0889], ["O", "2a", 0.5645, 0, 0.2781], ["O", "4b", 0.1543, 0.1713, 0.5568], ["O", "4b", 0.323, 0.4252, 0.4234], ["O", "4b", 0.325, 0.2698, 0.9483], ["O", "4b", 0.449, 0.1448, 0.7569]], "relaxed_in": "r²SCAN", "starting_structure": "a guess, made by putting other elements into another crystal's structure, with its cell estimated from like compounds, by learned potentials and a fit to DFT's volumes"}, "values": {"electron_mass_mₑ": 2.9, "electron_masses_by_direction_mₑ": {"at 6° from c": 2.1, "along b": 3.2, "at 6° from the normal to the bc plane": 3.8}, "electron_density_of_states_mass_mₑ": 1.7, "effective_density_of_conduction_states_at_300_K_per_cm3": 5.7e+19, "distance_to_the_next_conduction_band_of_its_spin_eV": 0.05, "hole_mass_mₑ": 25, "hole_masses_by_direction_mₑ": {"along c": 9.1, "normal to the bc plane": "over 50", "along b": "over 50"}, "hole_density_of_states_mass_mₑ": 15, "effective_density_of_valence_states_at_300_K_per_cm3": 1.4e+21, "distance_to_the_next_valence_band_of_its_spin_eV": 0.1}, "ground_state": {"method": "r²SCAN", "program": "dft", "energy_above_hull_meV_per_atom": 0, "magnetic_order": "antiferromagnetic"}, "notes_on_the_results": {"notes": ["Holes: 9.14 mₑ along c, 100 normal to the bc plane and 330 along b, with a harmonic mean of 24.6. Their density-of-states mass, with all bands and valleys, is 14.6 mₑ. At the edge's own wavevector, the next band of its spin lies 0.30 eV lower. Among the states within 0.1 eV of the edge, that vertical distance falls to about 0.10 eV.", "The magnetic cell is twice as large as the crystal's primitive cell. That folds the bands, so the next band can be the same one, brought from another wavevector."], "on_the_method": {"known_error": "We have no test on magnets or on bands as narrow as its holes', whose masses depend strongly on the functional, and whose real carriers often hop as small polarons."}}, "run_times": {"this_property": ["r²SCAN single point with band energies, 5 runs (36 atoms, 96 k-points, spin-polarised): from 82 s (bands at 61 k-points) to 12 min (bands at 320 k-points) on 16 vCPUs, summing to 30 min.", "BoltzTraP2, band interpolation and Boltzmann transport (36 atoms, 20 bands, 358 irreducible k-points): 12 s on 4 vCPUs (AMD EPYC).", "Together these used 7.9 vCPU-hours."]}}